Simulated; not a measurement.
{"formula": "AgGaS2", "space_group": "Pna2_1", "property": "surface energy and band edges", "of": {"face": "(1 1 0)", "terminations": ["half a plane of AgS, with AgS at 0.41 Å beneath it as cut", "half a plane of AgS, with Ag at 0.88 Å beneath it as cut"]}, "method": {"name": "r²SCAN on a slab", "program": "dft"}, "notes": ["The cut leaves half of one plane on each side, and a face that ends in a whole plane can have very different values.", "The cut breaks 7.4 Ag–S (2.55 to 2.57 Å) and 3.0 Ga–S (2.28 to 2.29 Å) bonds per nm², for the two new faces together.", "The slab's two sides differ, so its energy and stress are their means, and any pair of numbers is in the order of the terminations.", "The slab is bare and stoichiometric. A learned potential (PET-OMat) chose its cut.", "The remaining notes are on the crystal's structure and ground state.", "r²SCAN puts Cu's and Ag's filled d levels too high, so such a compound's gap is typically 0.6 to 1.1 eV too narrow, and can close."], "caution": "Some of these results are doubtful; see the notes after them.", "structure": {"cell": {"a": 6.631, "b": 8.043, "c": 6.478}, "sites": [["Ag", "4a", 0.0856, 0.1263, 0], ["Ga", "4a", 0.0689, 0.6261, 0.008], ["S", "4a", 0.0589, 0.6083, 0.6545], ["S", "4a", 0.1001, 0.1404, 0.6097]], "relaxed_in": "r²SCAN", "starting_structure": "a guess, made by putting other elements into another crystal's structure, and relaxing or resizing it with learned potentials", "slab": {"atoms": 96, "thickness_A": 15.3, "surface_cell": {"a": 6.48, "b": 20.85, "gamma": 90.0}}}, "values": {"mean_surface_energy_J_per_m2": null, "ionisation_energy_eV": null, "electron_affinity_eV": null}, "ground_state": {"method": "r²SCAN", "program": "dft", "energy_above_hull_meV_per_atom": 0, "magnetic_order": "none"}, "notes_on_the_results": {"notes": ["As cut, the slab has an electric field inside, from a polar cut or from charge that passes between its sides, and it wasn't relaxed. Another termination of this face needn't have one. Such a field tilts a slab's levels, and makes its energy depend on its thickness. So its figures are unreliable, and none is given as a value."], "on_the_method": {"known_error": "None applies, since it gives no value."}}, "run_times": {"this_property": ["The learned potential PET-OMat, first guess at the structure, which DFT may not use (16 atoms): 10 s on 4 vCPUs (AMD EPYC).", "The learned potential PET-OMat, screening and relaxations of candidate slabs, 3 runs (at most 128 atoms): from 79 s (1 face) to 10 min (14 faces) on 16 vCPUs, summing to 13 min.", "r²SCAN relaxation in a fixed cell, 8 runs (cell with vacuum): from 17 s (32 atoms, 6 k-points, 5 steps) to 39 s (48 atoms, 6 k-points, 7 steps) on 16 vCPUs (AMD EPYC), summing to 3.6 min.", "r²SCAN single point, 13 runs: from 11 s (32 atoms, 12 k-points, cell with vacuum) to 12 min (96 atoms, 27 k-points, cell with vacuum) on 16 vCPUs, summing to 21 min.", "r²SCAN single point, 9 runs: from 18 s (16 atoms, 48 k-points) to 54 s (32 atoms, 8 k-points, cell with vacuum) on 4 vCPUs (AMD EPYC), summing to 4.1 min.", "r²SCAN single point with band energies, 4 runs (48 atoms, cell with vacuum): from 47 s (8 k-points, bands at 14 k-points) to 68 s (12 k-points, bands at 20 k-points) on 16 vCPUs (AMD EPYC), summing to 3.8 min.", "r²SCAN single point with band energies, 2 runs (16 atoms, bands at 1 k-point): 11 s (24 k-points) and 15 s (36 k-points) on 4 vCPUs (AMD EPYC).", "HSE06 single point with band energies (16 atoms, 36 k-points, bands at 1 k-point): 19 s on 16 vCPUs (AMD EPYC).", "HSE06 single point, 4 runs (32 atoms, 4 k-points, cell with vacuum): 30 to 47 s each on 16 vCPUs (AMD EPYC), summing to 2.5 min.", "Together these used 12 vCPU-hours.", "These runs were for 6 cuts of its faces together."]}}